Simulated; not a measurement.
{"series": "Competing phases: perovskite SrZrO₃ with 4 M for Zr in 8 formula units, with its cations in a quasi-random order, stress-free", "what_changes": "M", "about": "These values are gathered from the members' own records, and the series may have further members that aren't given here. A pair of members is compared in the methods that have both. The methods disagree on it if two put it in opposite orders, each by more than any stated margin, and it's otherwise too close to tell if one is within that margin. Signs are counted likewise. A percentage is null where the mean size is within the margin. Agreement between methods doesn't show that they're right.", "quantities": [{"quantity": "its energy over the compounds into which it could split, in meV per formula unit", "methods_and_checks": ["DFT in VASP at 0 K, in small ordered cells, from structures that the learned potential PET-MAD proposed. Each functional has its own relaxations, but for HSE06, which is on the r²SCAN+rVV10 structures. For such cells it has no check against measurements. A doped cell is one arrangement in one shape of cell, either of which can decide the sign of a change."], "members": [{"member": "Hf", "note": "As the cell repeats, its added Hf atoms form an endless network of sites under 4 Å apart.", "r²SCAN+rVV10": 1.9, "PBEsol": 0.8, "LDA": 0.9, "HSE06": -0.1}, {"member": "Sn", "note": "As the cell repeats, its added Sn atoms form an endless network of sites under 4 Å apart.", "r²SCAN+rVV10": -39.2, "PBEsol": -45.3, "LDA": -45.8, "HSE06": -37.6}], "agreement": {"margin": 1.5, "all methods": {"on_each_member's_sign": {"agree": 1, "disagree": 0, "too_close_to_tell": 1}, "on_each_pair's_order": {"agree": 1, "disagree": 0}}, "PBEsol against r²SCAN+rVV10": {"on_each_member's_sign": {"agree": 1, "disagree": 0, "too_close_to_tell": 1}, "on_each_pair's_order": {"agree": 1, "disagree": 0}, "mean_difference": -3.6, "mean_absolute_difference_as_percent_of_the_mean_size": 17.5, "mean_absolute_difference_in_changes_between_members_as_percent_of_their_mean_size": 12.2}, "LDA against r²SCAN+rVV10": {"on_each_member's_sign": {"agree": 1, "disagree": 0, "too_close_to_tell": 1}, "on_each_pair's_order": {"agree": 1, "disagree": 0}, "mean_difference": -3.8, "mean_absolute_difference_as_percent_of_the_mean_size": 18.5, "mean_absolute_difference_in_changes_between_members_as_percent_of_their_mean_size": 13.6}, "HSE06 against r²SCAN+rVV10": {"on_each_member's_sign": {"agree": 1, "disagree": 0, "too_close_to_tell": 1}, "on_each_pair's_order": {"agree": 1, "disagree": 0}, "mean_difference": -0.2, "mean_absolute_difference_as_percent_of_the_mean_size": 8.8, "mean_absolute_difference_in_changes_between_members_as_percent_of_their_mean_size": 8.8}}}]}